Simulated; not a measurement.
{"formula": "Mg5Si3", "space_group": "P4/ncc", "property": "Bader charges", "method": {"name": "r²SCAN, with Bader's analysis of the density", "program": "our DFT code", "known_error": "In our tests on over 100 crystals, our DFT code's and VASP's mean charges of an element differed by 0.01 e in the median, and by about 0.3 e at most, in perchlorates, where our DFT code's match a calculation with all the electrons."}, "notes": ["Sites are numbered by element in the order of the structure's list, and are given only where an element's atoms differ by 0.05 e or more.", "A Bader charge is not an oxidation state: in a salt it's usually smaller, and in an alloy it also counts how the atoms share the space.", "Our own script averages the atoms' charges, and gives any maximum of the density on a bond between two like atoms of a non-metal or metalloid to those atoms.", "Electrons between the atoms, as in an electride, count as an atom's unless the density has a maximum there."], "structure": {"origin_choice": 2, "cell": {"a": 6.744, "c": 13.607}, "sites": [["Mg", "4c", 0.25, 0.25, 0.2301], ["Mg", "16g", 0.0616, 0.5818, 0.104], ["Si", "4c", 0.25, 0.25, 0.0089], ["Si", "8f", 0.127, 0.873, 0.25]], "relaxed_in": "r²SCAN", "starting_structure": "a guess, made by putting other elements into another crystal's structure, and relaxing or resizing it with learned potentials"}, "values": {"mean_charges_e": {"Mg": 1.53, "Si": -2.56}, "charges_of_unlike_sites_e": {"Si1": -3.15, "Si2": -2.26}, "mean_basin_volumes_Å3": {"Mg": 7.3, "Si": 39.4}}, "ground_state": {"method": "r²SCAN", "program": "our DFT code", "energy_above_hull_meV_per_atom": 130, "magnetic_order": "none"}, "run_times": {"this_property": ["Our DFT code, r²SCAN single point with Bader charges (32 atoms, 144 k-points): 17 s on 16 vCPUs (AMD EPYC)."]}}